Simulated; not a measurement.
{"material": "P6₄22 TaSi₂(10-10) on I4₁/amd YVO₄(100)", "family": "metals on semiconductors and insulators", "design": {"substrate": "YVO4", "film": "TaSi2", "fit": 1}, "method": "One abrupt interface between two stoichiometric slabs in vacuum, at 0 K, with the film strained to the substrate. Each crystal was relaxed beforehand in r²SCAN+rVV10 in VASP. The learned potential PET-MAD ranked its faces and endings, and with D3 chose the arrangement, and but for a ferromagnet set the film's thinning and inner displacements and each slab's far face, which DFT holds as they are. r²SCAN+rVV10 in our DFT code (PAW, 480 eV, dipole correction) relaxed up to 6 Å on each side of the interface, and the same atoms of each slab alone, for up to three pairs of endings. The values are those of the pair with the highest work of separation less what its two cuts cost in the potential. Band edges are those of the unstrained bulk crystals in HSE06, plus any spin–orbit shift from r²SCAN in VASP, lined up by the atoms' potentials in each slab's middle, and followed to the interface along any field there.", "check_against_measurements": {"summary": "The barriers were compared with published measurements on 249 pairs, whatever face was measured and with a pair's two barriers related by its measured gap, and were 0.45 eV off for electrons and 0.53 for holes (root mean square), with the largest misses on wide gaps. Their differences between two substrates under one metal beat predicting none, though for electrons only narrowly without the gaps of over 5 eV, but those between two metals on one substrate didn't: they were 0.44 eV off against 0.38, though 70% of those measured at 0.2 eV or more had the right sign. The works were compared with those of 62 pairs, mostly from liquid drops on ceramics or glass and then raised by 28% (the median by which the solid metals' calculated surface energies exceed their liquids' measured surface tensions), and were 0.76 J/m² too high on average, most of all on nitrides, SiC and diamond, and their differences were worse than predicting none (1.04 against 0.54 J/m²). The dipole is unchecked. Where two metals' barriers were calculated to differ by 0.65 eV or more, the measured difference was typically a third of that, so a ranking of metals is the calculation's, and may not hold in real contacts. The 25 electron barriers that were calculated at 0.6 eV or less, with 1.5 eV or more for holes, were 0.5 eV too low on average. About a fifth of the library was added after this comparison: most of its magnets, ordered alloys and semimetals, every crystal of over 24 atoms, and those with Pr, Nd or a noble gas. Eleven electron barriers with those metals, seven of them Cr's, were then 0.77 eV off, or 0.43 without Cr on BN, which was 2.2 eV too low. Three more were stopped unfinished.", "properties": {"electron barrier": {"bar": "missed, with an error in a change of substrate of 0.63 eV, against a bar of 0.40 and 1.31 for predicting no change", "least_change_taken_as_resolved": "0.65 eV"}, "hole barrier": {"bar": "missed, with an error in a change of substrate of 0.80 eV, against a bar of 0.40 and 1.71 for predicting no change", "least_change_taken_as_resolved": "0.8 eV"}}, "failed": {"a barrier's change between two metals on one substrate": "an error of 0.44 eV, against a bar of 0.40 and 0.38 for predicting no change", "work of separation": "an error in a change of 1.04 J/m², against a bar of 0.45 and 0.54 for predicting no change"}}, "known_limit": "Against measurements of liquid metals on crystals with a gap, this method's works of separation did worse than predicting no change. They are those of ideal, clean faces, and can be many times the measured ones, above all on diamond, SiC and nitrides. Where a line on other endings gives only their values, their warnings weren't printed. Such an ending may have a field, charge in its bands, next to no gap or rearranged atoms, as about half of those in a test of junctions did. Our DFT code often warns that a k-mesh, which is shifted off Γ, lacks the crystal's symmetry. For 107 bulk crystals with that warning, the HSE06 gaps were within 0.1 eV of VASP's. Its effect on the slabs is untested.", "warnings": ["Nothing tests whether the two crystals would react, or whether this interface could be grown. Other faces, endings or oxygen contents can give very different values."], "caution": "Some of these results are doubtful; see the notes after them.", "substrate": {"formula": "YVO4", "space_group": "I4_1/amd", "lattice_lengths_A": [7.104, 7.104, 6.284], "face": "(100)", "cells_in_the_ending": 1, "outer_planes_before_relaxing": "O₂, Y₂V₂O₄ at 1.3 Å, O₂ at 2.6 Å", "hse06_gap_eV": 4.45, "spin_orbit_coupling_included": true, "bare_ionisation_energy_eV": 8.65, "bare_electron_affinity_eV": 4.2}, "film": {"formula": "TaSi2", "space_group": "P6_422", "lattice_lengths_A": [4.767, 4.767, 6.553], "face": "(10-10)", "cells_in_the_ending": 1, "outer_planes_before_relaxing": "Ta, Si₂ at 0.7 Å, Si at 1.3 Å, Ta₂ at 2.1 Å", "bare_work_function_eV": 3.76}, "fit": "3 cells of TaSi₂(10-10) on 2 of YVO₄(100), with [0001] along [001], in 89.3 Å² and 225 atoms; the film is strained by −0.7% and −4.1% in the plane and +1.3% along its normal", "values": {"electron_barrier_eV": 0.36, "hole_barrier_eV": 4.1, "work_of_separation_J_per_m2": 1.56, "shortest_distance_across_A": 1.96, "interface_dipole_eV": -0.79}, "standard_errors": {"electron_barrier_eV": 0.2, "hole_barrier_eV": 0.2}, "definitions": {"electron_barrier_eV": "The substrate's conduction edge less the Fermi level.", "hole_barrier_eV": "The Fermi level less the substrate's valence edge.", "work_of_separation_J_per_m2": "The energy to part the interface into two relaxed slabs, with the film still strained.", "shortest_distance_across_A": "The shortest distance between an atom of the substrate and one of the film.", "interface_dipole_eV": "How far joining raises the film's levels against the substrate's, from where a common vacuum level puts them.", "standard_errors": "Rough allowances for tied endings, a field in a slab or charge in r²SCAN's bands. They aren't statistical, and leave out the method's own error."}, "search": ["the learned potential PET-MAD, with D3's dispersion, relaxed 32 placings of 2 pairs of endings, and has a work of separation of 1.72 J/m² for this one", "YVO₄ ends, before relaxing and in one cell of its face, in O₂, Y₂V₂O₄ at 1.3 Å, O₂ at 2.6 Å", "TaSi₂ ends, before relaxing and in one cell of its face, in Ta, Si₂ at 0.7 Å, Si at 1.3 Å, Ta₂ at 2.1 Å"], "other_endings": ["in the same DFT with TaSi₂ ending in Si₂, Si at 0.7 Å, Ta₂ at 1.4 Å, Si at 2.2 Å, which ranks 0.59 J/m² behind: electron barrier 0.37 eV, hole barrier 4.08 eV, dipole +0.05 eV and work of separation 0.97 J/m²"], "bonding": "shortest distance across 1.96 Å (Ta–O, the film's atom first); contacts within 1.17 times their covalent radii and 0.7 Å of both atoms' shortest: Ta–O 4.5 per nm² at 1.96–2.14 Å, Si–Y 1.1 per nm² at 3.17 Å", "structure": {"cell_A": [[6.284, 0.0, 0.0], [0.0, 14.208, 0.0], [0.0, 0.0, 48.0]], "symbols": "O O Y Y V V O O O O O O O O Y Y V V O O O O O O O O Y Y V V O O O O O O O O Y Y V V O O O O O O O O Y Y V V O O O O O O O O Y Y V V O O O O O O O O Y Y V V O O O O O O O O Y Y V V O O O O O O O O Y Y V V O O O O O O O O Y Y V V O O O O O O O O Y Y V V O O O O O O O O Y Y V V O O O O O O Si Si Si Ta Ta Si Si Si Ta Si Si Si Ta Ta Si Si Si Ta Si Si Si Ta Ta Si Si Si Ta Si Si Si Ta Ta Si Si Si Ta Si Si Si Ta Ta Si Si Si Ta Si Si Si Ta Ta Si Si Si Ta Si Si Si Ta Ta Si Si Si Ta Si Si Si Ta Ta Si Si Si Ta Si Si Si Ta Ta Si Si Si Ta", "substrate_atoms": 144, "positions_from_the_learned_potential_A": [[5.12, 3.55, 7.27], [5.88, 0.0, 7.27], [1.53, 14.2, 8.59], [3.18, 3.55, 8.59], [6.28, 3.55, 8.45], [4.73, 14.21, 8.45], [1.14, 2.25, 8.4], [3.58, 1.3, 8.4], [1.14, 4.85, 8.39], [3.58, 5.8, 8.4], [5.78, 14.2, 9.83], [5.22, 3.55, 9.83], [2.04, 14.2, 10.77], [2.68, 3.55, 10.77], [4.73, 3.55, 12.05], [6.27, 14.21, 12.06], [3.14, 14.21, 12.08], [1.58, 3.55, 12.08], [4.23, 5.8, 12.09], [0.48, 4.86, 12.08], [4.23, 1.31, 12.08], [0.49, 2.24, 12.08], [2.67, 3.55, 13.38], [2.05, 0.0, 13.38], [5.19, 3.55, 14.31], [5.81, 0.0, 14.31], [1.57, 0.0, 15.62], [3.14, 3.55, 15.62], [0.0, 3.55, 15.62], [4.71, 0.0, 15.62], [1.09, 2.24, 15.62], [3.62, 1.31, 15.62], [1.09, 4.87, 15.62], [3.62, 5.79, 15.62], [5.81, 0.0, 16.94], [5.19, 3.55, 16.94], [2.05, 0.0, 17.86], [2.67, 3.55, 17.86], [4.71, 3.55, 19.18], [0.0, 0.0, 19.18], [3.14, 0.0, 19.18], [1.57, 3.55, 19.18], [4.24, 5.79, 19.18], [0.48, 4.87, 19.18], [4.24, 1.31, 19.18], [0.48, 2.24, 19.18], [2.67, 3.55, 20.49], [2.05, 0.0, 20.49], [5.19, 3.55, 21.41], [5.81, 0.0, 21.41], [1.56, 0.0, 22.64], [3.15, 3.55, 22.64], [6.28, 3.56, 22.72], [4.72, 0.0, 22.72], [1.08, 2.24, 22.74], [3.63, 1.31, 22.73], [1.09, 4.86, 22.73], [3.63, 5.8, 22.74], [5.81, 14.21, 24.05], [5.19, 3.56, 24.05], [2.05, 0.01, 24.89], [2.66, 3.55, 24.9], [4.62, 3.58, 26.22], [0.08, 14.19, 26.21], [3.26, 14.19, 26.09], [1.44, 3.57, 26.09], [4.18, 5.83, 26.55], [0.34, 4.87, 26.17], [4.28, 1.32, 26.27], [0.42, 2.23, 26.26], [2.54, 3.66, 27.46], [1.95, 7.54, 27.6], [5.12, 10.65, 7.27], [5.88, 7.1, 7.27], [1.53, 7.1, 8.59], [3.18, 10.65, 8.59], [6.28, 10.65, 8.45], [4.73, 7.1, 8.45], [1.14, 9.35, 8.4], [3.58, 8.4, 8.4], [1.14, 11.95, 8.39], [3.58, 12.9, 8.4], [5.78, 7.1, 9.83], [5.22, 10.66, 9.83], [2.04, 7.1, 10.77], [2.68, 10.66, 10.77], [4.73, 10.66, 12.05], [6.27, 7.1, 12.06], [3.14, 7.1, 12.08], [1.58, 10.66, 12.08], [4.23, 12.9, 12.09], [0.48, 11.96, 12.08], [4.23, 8.41, 12.08], [0.49, 9.35, 12.08], [2.67, 10.66, 13.38], [2.05, 7.1, 13.38], [5.19, 10.66, 14.31], [5.81, 7.1, 14.31], [1.57, 7.1, 15.62], [3.14, 10.66, 15.62], [0.0, 10.66, 15.62], [4.71, 7.1, 15.62], [1.09, 9.34, 15.62], [3.62, 8.42, 15.62], [1.09, 11.97, 15.62], [3.62, 12.89, 15.62], [5.81, 7.1, 16.94], [5.19, 10.66, 16.94], [2.05, 7.1, 17.86], [2.67, 10.66, 17.86], [4.71, 10.66, 19.18], [0.0, 7.1, 19.18], [3.14, 7.1, 19.18], [1.57, 10.66, 19.18], [4.24, 12.89, 19.18], [0.48, 11.97, 19.18], [4.24, 8.42, 19.18], [0.48, 9.34, 19.18], [2.67, 10.66, 20.49], [2.05, 7.1, 20.49], [5.19, 10.66, 21.41], [5.81, 7.1, 21.41], [1.59, 7.1, 22.68], [3.13, 10.66, 22.68], [6.27, 10.66, 22.73], [4.73, 7.1, 22.73], [1.08, 9.35, 22.78], [3.63, 8.41, 22.78], [1.08, 11.96, 22.73], [3.63, 12.9, 22.73], [5.84, 7.06, 24.05], [5.16, 10.7, 24.05], [2.06, 6.98, 25.04], [2.65, 10.78, 25.03], [4.75, 10.65, 26.22], [6.25, 7.11, 26.23], [3.13, 7.18, 26.34], [1.59, 10.59, 26.33], [4.36, 12.89, 26.17], [0.53, 11.94, 26.54], [4.27, 8.41, 26.1], [0.45, 9.35, 26.11], [2.79, 10.25, 27.59], [2.16, 14.1, 27.46], [4.24, 7.52, 40.73], [0.5, 5.56, 40.73], [2.36, 8.9, 40.26], [4.49, 5.28, 39.47], [0.24, 7.79, 39.47], [2.36, 6.53, 38.91], [0.28, 5.44, 38.04], [4.45, 7.62, 38.04], [2.36, 4.17, 37.4], [4.45, 5.39, 36.75], [0.28, 7.68, 36.75], [2.37, 6.53, 36.12], [4.47, 7.72, 35.34], [0.26, 5.35, 35.34], [2.37, 4.17, 34.62], [0.26, 7.78, 33.91], [4.47, 5.29, 33.92], [2.38, 6.54, 33.29], [4.45, 7.76, 32.57], [0.28, 5.32, 32.59], [2.36, 8.9, 31.95], [4.46, 5.33, 31.22], [0.28, 7.72, 31.21], [2.37, 6.54, 30.41], [0.23, 5.32, 29.74], [4.57, 7.78, 29.68], [2.42, 4.15, 29.34], [4.24, 12.25, 40.73], [0.5, 10.29, 40.73], [2.36, 13.64, 40.26], [4.49, 10.01, 39.47], [0.24, 12.53, 39.47], [2.36, 11.27, 38.91], [0.28, 10.18, 38.04], [4.45, 12.36, 38.04], [2.36, 8.9, 37.4], [4.45, 10.12, 36.75], [0.28, 12.41, 36.75], [2.37, 11.27, 36.12], [4.47, 12.45, 35.34], [0.26, 10.09, 35.34], [2.36, 8.9, 34.6], [0.26, 12.52, 33.92], [4.46, 10.03, 33.91], [2.36, 11.26, 33.29], [4.45, 12.49, 32.58], [0.28, 10.04, 32.57], [2.35, 13.64, 32.04], [4.45, 10.08, 31.2], [0.28, 12.47, 31.22], [2.36, 11.27, 30.41], [0.17, 10.01, 29.68], [4.51, 12.48, 29.73], [2.37, 8.9, 29.16], [4.24, 2.78, 40.73], [0.5, 0.82, 40.73], [2.36, 4.17, 40.26], [4.49, 0.54, 39.47], [0.24, 3.06, 39.47], [2.36, 1.8, 38.91], [0.28, 0.71, 38.04], [4.45, 2.89, 38.04], [2.36, 13.64, 37.4], [4.45, 0.65, 36.75], [0.28, 2.94, 36.75], [2.37, 1.8, 36.12], [4.47, 2.98, 35.34], [0.26, 0.61, 35.34], [2.36, 13.63, 34.62], [0.27, 3.05, 33.93], [4.46, 0.55, 33.93], [2.37, 1.8, 33.3], [4.47, 3.01, 32.58], [0.26, 0.59, 32.59], [2.38, 4.17, 32.04], [4.42, 0.59, 31.23], [0.31, 3.0, 31.23], [2.36, 1.8, 30.4], [0.09, 0.55, 29.7], [4.65, 3.05, 29.69], [2.32, 13.66, 29.35]], "relaxed_positions_A": [[5.12, 3.55, 7.27], [5.88, 0.0, 7.27], [1.53, 14.2, 8.59], [3.18, 3.55, 8.59], [6.28, 3.55, 8.45], [4.73, 14.21, 8.45], [1.14, 2.25, 8.4], [3.58, 1.3, 8.4], [1.14, 4.85, 8.39], [3.58, 5.8, 8.4], [5.78, 14.2, 9.83], [5.22, 3.55, 9.83], [2.04, 14.2, 10.77], [2.68, 3.55, 10.77], [4.73, 3.55, 12.05], [6.27, 14.21, 12.06], [3.14, 14.21, 12.08], [1.58, 3.55, 12.08], [4.23, 5.8, 12.09], [0.48, 4.86, 12.08], [4.23, 1.31, 12.08], [0.49, 2.24, 12.08], [2.67, 3.55, 13.38], [2.05, 0.0, 13.38], [5.19, 3.55, 14.31], [5.81, 0.0, 14.31], [1.57, 0.0, 15.62], [3.14, 3.55, 15.62], [0.0, 3.55, 15.62], [4.71, 0.0, 15.62], [1.09, 2.24, 15.62], [3.62, 1.31, 15.62], [1.09, 4.87, 15.62], [3.62, 5.79, 15.62], [5.81, 0.0, 16.94], [5.19, 3.55, 16.94], [2.05, 0.0, 17.86], [2.67, 3.55, 17.86], [4.71, 3.55, 19.18], [0.0, 0.0, 19.18], [3.14, 0.0, 19.18], [1.57, 3.55, 19.18], [4.24, 5.79, 19.18], [0.48, 4.87, 19.18], [4.24, 1.31, 19.18], [0.48, 2.24, 19.18], [2.67, 3.55, 20.49], [2.05, 0.0, 20.49], [5.19, 3.55, 21.41], [5.81, 0.0, 21.41], [1.56, 0.0, 22.68], [3.16, 3.55, 22.69], [6.29, 3.56, 22.72], [4.71, -0.0, 22.72], [1.09, 2.24, 22.72], [3.63, 1.31, 22.72], [1.1, 4.86, 22.71], [3.63, 5.8, 22.72], [5.79, 14.2, 24.05], [5.21, 3.56, 24.04], [2.03, 0.0, 24.89], [2.68, 3.56, 24.91], [4.62, 3.58, 26.25], [0.08, 14.17, 26.25], [3.25, 14.18, 26.1], [1.46, 3.56, 26.12], [4.18, 5.84, 26.54], [0.36, 4.86, 26.18], [4.27, 1.32, 26.29], [0.44, 2.21, 26.24], [2.53, 3.65, 27.49], [1.92, 7.53, 27.6], [5.12, 10.65, 7.27], [5.88, 7.1, 7.27], [1.53, 7.1, 8.59], [3.18, 10.65, 8.59], [6.28, 10.65, 8.45], [4.73, 7.1, 8.45], [1.14, 9.35, 8.4], [3.58, 8.4, 8.4], [1.14, 11.95, 8.39], [3.58, 12.9, 8.4], [5.78, 7.1, 9.83], [5.22, 10.66, 9.83], [2.04, 7.1, 10.77], [2.68, 10.66, 10.77], [4.73, 10.66, 12.05], [6.27, 7.1, 12.06], [3.14, 7.1, 12.08], [1.58, 10.66, 12.08], [4.23, 12.9, 12.09], [0.48, 11.96, 12.08], [4.23, 8.41, 12.08], [0.49, 9.35, 12.08], [2.67, 10.66, 13.38], [2.05, 7.1, 13.38], [5.19, 10.66, 14.31], [5.81, 7.1, 14.31], [1.57, 7.1, 15.62], [3.14, 10.66, 15.62], [0.0, 10.66, 15.62], [4.71, 7.1, 15.62], [1.09, 9.34, 15.62], [3.62, 8.42, 15.62], [1.09, 11.97, 15.62], [3.62, 12.89, 15.62], [5.81, 7.1, 16.94], [5.19, 10.66, 16.94], [2.05, 7.1, 17.86], [2.67, 10.66, 17.86], [4.71, 10.66, 19.18], [0.0, 7.1, 19.18], [3.14, 7.1, 19.18], [1.57, 10.66, 19.18], [4.24, 12.89, 19.18], [0.48, 11.97, 19.18], [4.24, 8.42, 19.18], [0.48, 9.34, 19.18], [2.67, 10.66, 20.49], [2.05, 7.1, 20.49], [5.19, 10.66, 21.41], [5.81, 7.1, 21.41], [1.59, 7.1, 22.74], [3.12, 10.66, 22.74], [6.27, 10.66, 22.73], [4.72, 7.1, 22.73], [1.08, 9.34, 22.77], [3.63, 8.42, 22.77], [1.08, 11.96, 22.72], [3.61, 12.9, 22.71], [5.84, 7.06, 24.04], [5.16, 10.7, 24.04], [2.05, 6.98, 25.04], [2.65, 10.78, 25.03], [4.74, 10.64, 26.24], [6.25, 7.11, 26.24], [3.12, 7.18, 26.35], [1.58, 10.57, 26.35], [4.37, 12.89, 26.16], [0.51, 11.91, 26.55], [4.27, 8.41, 26.06], [0.44, 9.34, 26.08], [2.8, 10.23, 27.59], [2.17, 13.99, 27.45], [4.24, 7.5, 40.87], [0.5, 5.54, 40.88], [2.36, 8.89, 40.4], [4.49, 5.26, 39.61], [0.23, 7.78, 39.61], [2.36, 6.51, 39.05], [0.28, 5.43, 38.19], [4.45, 7.61, 38.18], [2.36, 4.15, 37.54], [4.45, 5.37, 36.89], [0.28, 7.66, 36.89], [2.36, 6.52, 36.26], [4.46, 7.7, 35.48], [0.26, 5.33, 35.49], [2.37, 4.15, 34.72], [0.26, 7.76, 34.03], [4.47, 5.27, 34.03], [2.38, 6.53, 33.39], [4.46, 7.78, 32.69], [0.3, 5.26, 32.74], [2.36, 8.89, 32.06], [4.5, 5.34, 31.31], [0.28, 7.66, 31.29], [2.44, 6.55, 30.48], [0.39, 5.3, 29.87], [4.62, 7.91, 29.66], [2.52, 4.05, 29.41], [4.24, 12.23, 40.87], [0.5, 10.28, 40.88], [2.36, 13.62, 40.4], [4.49, 9.99, 39.61], [0.23, 12.51, 39.61], [2.36, 11.25, 39.05], [0.28, 10.16, 38.19], [4.45, 12.34, 38.18], [2.36, 8.88, 37.54], [4.45, 10.11, 36.89], [0.28, 12.4, 36.89], [2.36, 11.25, 36.26], [4.46, 12.43, 35.48], [0.26, 10.07, 35.49], [2.36, 8.88, 34.7], [0.25, 12.5, 34.02], [4.47, 10.01, 34.02], [2.35, 11.24, 33.39], [4.43, 12.51, 32.7], [0.27, 9.99, 32.69], [2.33, 13.61, 32.14], [4.46, 10.09, 31.29], [0.24, 12.43, 31.31], [2.34, 11.25, 30.46], [0.18, 9.92, 29.73], [4.51, 12.62, 29.76], [2.38, 8.88, 29.19], [4.24, 2.76, 40.87], [0.5, 0.81, 40.88], [2.36, 4.15, 40.4], [4.49, 0.52, 39.61], [0.23, 3.04, 39.61], [2.36, 1.78, 39.05], [0.28, 0.69, 38.19], [4.45, 2.87, 38.18], [2.36, 13.62, 37.54], [4.45, 0.64, 36.89], [0.28, 2.92, 36.89], [2.36, 1.78, 36.26], [4.46, 2.96, 35.48], [0.26, 0.6, 35.49], [2.36, 13.61, 34.71], [0.26, 3.03, 34.04], [4.46, 0.53, 34.04], [2.36, 1.78, 33.41], [4.45, 3.01, 32.7], [0.26, 0.54, 32.71], [2.39, 4.15, 32.14], [4.41, 0.62, 31.34], [0.29, 2.98, 31.35], [2.29, 1.74, 30.5], [0.06, 0.52, 29.76], [5.06, 3.57, 29.39], [2.28, 13.65, 29.38]], "largest_force_eV_per_A": 0.047}, "notes_on_the_results": {"warnings": ["The Fermi level has reached r²SCAN's own conduction band, whose carriers hold it back, so the barriers are less sure. The edges are read just behind the relaxed atoms."]}, "run_times": ["structure search with the learned potential PET-MAD and D3 (225 atoms): 521 s on 16 vCPUs (AMD EPYC).", "r²SCAN+rVV10 potentials and edges of a bulk crystal in our DFT code (12 atoms): 9 s on 16 vCPUs (AMD EPYC).", "HSE06 band edges of a bulk crystal in our DFT code (12 atoms): 21 s on 16 vCPUs (Intel Xeon).", "r²SCAN+rVV10 relaxation of a slab in our DFT code, 5 runs (81 to 225 atoms): 110 to 2,422 s each on 16 vCPUs (AMD EPYC, Intel Xeon).", "r²SCAN+rVV10 single point of a slab in our DFT code, 2 runs (225 atoms): 165 to 183 s each on 60 vCPUs (AMD EPYC).", "r²SCAN+rVV10 single point of a slab in our DFT code, 3 runs (81 to 144 atoms): 44 to 127 s each on 16 vCPUs (AMD EPYC)."]}